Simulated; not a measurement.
{"series": "Adsorption of compounds of Hf on Si(111), with one Cl on each top Si atom", "what_changes": "the ligands", "about": "These values are gathered from the members' own records, and the series may have further members that aren't given here. A pair of members is compared in the methods that have both. The methods disagree on it if two put it in opposite orders, each by more than any stated margin, and it's otherwise too close to tell if one is within that margin. Signs are counted likewise. A percentage is null where the mean size is within the margin. Agreement between methods doesn't show that they're right.", "quantities": [{"quantity": "adsorption energy, in eV", "methods_and_checks": ["Plane-wave PAW DFT, with one adsorbate in a periodic slab's cell. A learned potential proposed the poses, r²SCAN+rVV10 relaxed the best, and the other functionals took its lowest structure, which they relaxed again on metals and left as it was elsewhere, so another form may be lower in them. Each value is for the lowest structure found in which the adsorbate stays whole, counted from the clean slab and the free adsorbate, and is negative for binding. A member that reacted in every start, or in effect in its lowest structure, is missing. Reactions weren't searched for and no barrier was calculated, so a member with no remark on a lower product may be only metastable too. Members can also differ in their cell, as each one's coverage shows, and unlike surfaces in their slab's thickness and in how fully they're ended."], "members": [{"member": "HfCl4", "note": "0.9 per nm²; no bond to the surface; its class is unchecked against measurements", "r²SCAN+rVV10": -0.34, "rev-vdW-DF2": -0.3, "RPBE-D3": -0.31, "HSE06-D3": -0.45, "ωB97M-V": -0.39}, {"member": "HfCp(NMe2)3", "note": "0.9 per nm²; no bond to the surface; its class is unchecked against measurements; its own record has a doubt", "r²SCAN+rVV10": -0.6, "rev-vdW-DF2": -0.55, "RPBE-D3": -0.57, "HSE06-D3": -0.66}, {"member": "Hf(NEtMe)4", "note": "0.7 per nm²; no bond to the surface; its class is unchecked against measurements; its own record has a doubt. ", "r²SCAN+rVV10": -0.67, "rev-vdW-DF2": -0.63, "RPBE-D3": -0.64, "HSE06-D3": -0.74}], "agreement": {"margin": 0.05, "all methods": {"on_each_member's_sign": {"agree": 3, "disagree": 0}, "on_each_pair's_order": {"agree": 3, "disagree": 0}}, "rev-vdW-DF2 against r²SCAN+rVV10": {"on_each_member's_sign": {"agree": 3, "disagree": 0}, "on_each_pair's_order": {"agree": 3, "disagree": 0}, "mean_difference": 0.0433, "mean_absolute_difference_as_percent_of_the_mean_size": 8.1, "mean_absolute_difference_in_changes_between_members_as_percent_of_their_mean_size": 3.0}, "RPBE-D3 against r²SCAN+rVV10": {"on_each_member's_sign": {"agree": 3, "disagree": 0}, "on_each_pair's_order": {"agree": 3, "disagree": 0}, "mean_difference": 0.03, "mean_absolute_difference_as_percent_of_the_mean_size": 5.6, "mean_absolute_difference_in_changes_between_members_as_percent_of_their_mean_size": 0.0}, "HSE06-D3 against r²SCAN+rVV10": {"on_each_member's_sign": {"agree": 3, "disagree": 0}, "on_each_pair's_order": {"agree": 3, "disagree": 0}, "mean_difference": -0.08, "mean_absolute_difference_as_percent_of_the_mean_size": 14.9, "mean_absolute_difference_in_changes_between_members_as_percent_of_their_mean_size": 15.2}}}]}